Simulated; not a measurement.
{"material": "amorphous Si₄₉Ta₄₁Ti₁₀ oxide", "family": "silicate, aluminate and oxynitride glasses", "design": {"Al": 0, "Mg": 0, "Sr": 0, "La": 0, "Y": 0, "Sc": 0, "Ta": 41, "Ti": 10, "nitrogen": 0}, "nominal_atomic_percent": {"Si": 15.29, "Ta": 12.79, "Ti": 3.12, "O": 68.8}, "method": "One small cell of this glass, which a learned potential quenched from the melt. r²SCAN in the DFT code relaxed the atoms without spin, in a cell whose volume the potential had set, and HSE06 was run on the result. A gap lies between a cell's highest filled and lowest empty levels at Γ, so tail and defect states count. The formation energy is from the elements' crystals and O₂ and N₂ molecules, with no correction. The quench is many orders of magnitude faster than any real melt's, and the glass has no hydrogen or pores, so a deposited film may be denser or lighter. This composition may crystallise or unmix when it is really melted.", "check_against_measurements": "None of these values has been checked against measurements.", "atoms_in_the_cell": {"O": 55, "Si": 12, "Ta": 10, "Ti": 3}, "shows_crystalline_order": false, "formation_energy_ev_per_atom": -2.944, "r2scan_gap_ev": 3.385, "hse06_gap_ev": 4.651, "relaxation": {"converged": true, "steps": 12, "energy_change_ev": -0.369, "largest_force_left_ev_per_angstrom": 0.031}, "structure_from_the_learned_potential": {"cubic_cell_side_angstrom": 10.796, "positions_angstrom": {"O": [[9.723, 6.43, 0.662], [7.755, 9.624, 1.606], [6.699, 0.154, 4.148], [7.341, 4.434, 0.719], [0.558, 6.953, 3.136], [8.839, 2.8, 5.8], [0.598, 7.484, 9.443], [9.791, 0.568, 3.319], [3.612, 7.668, 8.897], [4.705, 8.102, 5.54], [6.045, 8.327, 10.051], [3.985, 3.958, 8.591], [4.232, 0.09, 5.957], [5.909, 4.374, 3.08], [1.139, 3.68, 10.187], [7.64, 0.189, 9.856], [3.314, 1.933, 10.167], [9.103, 8.879, 4.194], [6.335, 6.225, 4.946], [0.819, 1.153, 9.655], [4.256, 3.934, 0.874], [5.932, 7.238, 7.609], [7.839, 2.828, 8.403], [2.618, 3.523, 6.318], [10.429, 2.889, 8.055], [9.501, 6.468, 4.954], [2.121, 5.661, 1.257], [9.573, 2.523, 10.507], [8.977, 8.44, 10.017], [2.407, 10.231, 0.004], [5.839, 2.683, 10.198], [0.217, 8.839, 0.808], [5.134, 1.607, 2.284], [1.248, 1.506, 4.447], [2.697, 4.982, 3.823], [9.048, 4.89, 6.966], [1.855, 2.993, 2.355], [4.395, 5.484, 6.443], [8.908, 4.501, 3.146], [2.839, 0.232, 8.291], [2.592, 8.328, 1.816], [0.73, 9.747, 4.678], [4.987, 1.57, 8.036], [3.902, 2.322, 4.419], [3.739, 10.115, 3.636], [2.3, 7.688, 4.586], [2.168, 5.694, 7.732], [7.42, 1.958, 1.265], [1.289, 10.676, 2.292], [2.5, 8.969, 6.933], [4.533, 6.682, 2.949], [0.41, 4.108, 4.832], [0.472, 7.545, 6.557], [7.169, 6.595, 2.448], [5.151, 9.729, 8.13]], "Si": [[5.363, 6.751, 6.153], [5.946, 6.003, 3.367], [2.331, 0.638, 9.752], [4.537, 2.578, 9.221], [0.59, 0.255, 3.701], [8.991, 3.315, 7.359], [5.135, 8.196, 8.687], [1.645, 9.49, 1.25], [4.302, 0.168, 7.572], [3.295, 4.627, 7.252], [0.096, 2.596, 9.568], [10.306, 7.732, 10.654]], "Ta": [[8.268, 10.249, 3.306], [1.806, 7.51, 7.986], [5.93, 3.236, 1.556], [4.825, 0.764, 3.968], [2.374, 3.88, 0.855], [7.763, 2.016, 10.191], [0.03, 7.84, 4.709], [2.154, 3.239, 4.444], [2.563, 6.687, 2.893], [9.454, 4.569, 5.0]], "Ti": [[3.252, 9.132, 5.261], [8.432, 5.518, 1.681], [7.51, 9.279, 10.579]]}}, "structure_relaxed_by_dft": {"cubic_cell_side_angstrom": 10.796, "positions_angstrom": {"O": [[9.705, 6.486, 0.656], [7.745, 9.597, 1.549], [6.695, 0.136, 4.128], [7.361, 4.468, 0.765], [0.543, 6.937, 3.214], [8.784, 2.891, 5.833], [0.643, 7.546, 9.476], [9.702, 0.549, 3.25], [3.659, 7.674, 8.86], [4.803, 8.044, 5.525], [6.092, 8.26, 10.038], [4.024, 3.912, 8.555], [4.37, 0.078, 5.965], [5.875, 4.387, 3.024], [1.095, 3.613, 10.227], [7.565, 0.153, 9.786], [3.351, 1.891, 10.135], [9.014, 8.854, 4.148], [6.362, 6.117, 4.96], [0.894, 1.12, 9.473], [4.235, 3.973, 0.828], [5.987, 7.139, 7.616], [7.854, 2.876, 8.456], [2.554, 3.541, 6.345], [10.41, 2.949, 8.049], [9.48, 6.537, 5.048], [2.054, 5.675, 1.288], [9.612, 2.265, 10.455], [9.004, 8.484, 9.967], [2.395, 10.216, 10.785], [5.846, 2.693, 10.218], [0.178, 8.885, 0.831], [5.168, 1.694, 2.362], [1.117, 1.566, 4.399], [2.61, 4.993, 3.859], [9.034, 4.967, 7.007], [1.901, 3.031, 2.34], [4.347, 5.494, 6.431], [8.86, 4.589, 3.176], [2.981, 0.13, 8.3], [2.533, 8.339, 1.832], [0.584, 9.763, 4.605], [5.089, 1.525, 8.073], [3.793, 2.304, 4.462], [3.732, 10.192, 3.641], [2.305, 7.76, 4.584], [2.171, 5.655, 7.841], [7.412, 1.977, 1.224], [1.267, 10.742, 2.263], [2.591, 8.918, 6.892], [4.501, 6.674, 3.021], [0.345, 4.138, 4.877], [0.564, 7.527, 6.584], [7.13, 6.639, 2.463], [5.292, 9.662, 8.082]], "Si": [[5.415, 6.678, 6.164], [5.933, 5.998, 3.372], [2.39, 0.606, 9.706], [4.572, 2.549, 9.213], [0.505, 0.283, 3.658], [8.965, 3.396, 7.388], [5.204, 8.141, 8.665], [1.617, 9.527, 1.253], [4.432, 0.121, 7.58], [3.289, 4.617, 7.272], [0.114, 2.534, 9.516], [10.311, 7.767, 10.657]], "Ta": [[8.218, 10.213, 3.265], [1.847, 7.486, 8.006], [5.902, 3.254, 1.503], [4.81, 0.795, 4.024], [2.351, 3.926, 0.85], [7.777, 1.957, 10.169], [0.017, 7.856, 4.752], [2.091, 3.267, 4.478], [2.544, 6.723, 2.925], [9.402, 4.629, 5.041]], "Ti": [[3.378, 9.086, 5.301], [8.415, 5.573, 1.707], [7.522, 9.266, 10.545]]}}, "run_times": ["a learned potential's quench at 7 K/ps in LAMMPS, 4 melts to a run, 4 runs (397 to 401 atoms): 3,342 to 3,655 s each on 4 vCPUs (AMD EPYC).", "a learned potential's quench of 6 small cells in LAMMPS (80 atoms): 158 s on 4 vCPUs (AMD EPYC).", "r²SCAN relaxation, 6 runs (77 to 80 atoms): 64 to 141 s each on 16 vCPUs (Intel Xeon).", "r²SCAN single point, 6 runs (77 to 80 atoms): 7 to 19 s each on 16 vCPUs (Intel Xeon).", "HSE06 single point, 6 runs (77 to 80 atoms): 27 to 35 s each on 16 vCPUs (Intel Xeon)."]}